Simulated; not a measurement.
{"material": "amorphous Si₁₈Ge₅Se₆₇S₁₀", "family": "chalcogenide glasses", "design": {"Ge": 5, "As": 0, "Sb": 0, "Si": 18, "Ga": 0, "chalcogens": {"Se": 87, "S": 13}}, "nominal_atomic_percent": {"Si": 18, "Ge": 5, "Se": 66.99, "S": 10.01}, "method": "One small cell of this glass, which a learned potential quenched from the melt. r²SCAN-D3 in the DFT code relaxed the atoms without spin, in a cell whose volume the potential had set, and HSE06 was run on the result. A gap lies between a cell's highest filled and lowest empty levels at Γ. The gap without tail states leaves about four orbitals per hundred atoms out of each band. The formation energy is from the elements' crystals, with no correction. The quench is many orders of magnitude faster than any real melt's, and the glass has no hydrogen or pores, so a deposited film may be denser or lighter. This composition may crystallise or unmix when it is really melted. In tests r²SCAN-D3 lowered the potential's resting cells by 20 to 75 meV/atom, so the potential's structures are approximate.", "check_against_measurements": "None of these values has been checked against measurements.", "atoms_in_the_cell": {"Ge": 4, "S": 8, "Se": 53, "Si": 14}, "shows_crystalline_order": false, "formation_energy_ev_per_atom": -0.244, "r2scan_gap_ev": 1.382, "r2scan_gap_without_tail_states_ev": 2.032, "hse06_gap_ev": 2.08, "hse06_gap_without_tail_states_ev": 2.693, "relaxation": {"converged": true, "steps": 35, "energy_change_ev": -2.084, "largest_force_left_ev_per_angstrom": 0.052}, "structure_from_the_learned_potential": {"cubic_cell_side_angstrom": 13.74, "positions_angstrom": {"Ge": [[5.652, 0.508, 10.722], [9.753, 8.506, 2.456], [12.058, 9.456, 4.247], [0.05, 12.114, 13.688]], "S": [[7.741, 7.757, 10.336], [6.221, 10.225, 1.017], [0.476, 3.598, 6.827], [7.419, 0.815, 6.45], [8.32, 4.334, 9.214], [6.961, 6.613, 7.043], [4.825, 1.331, 8.8], [0.776, 13.546, 1.506]], "Se": [[1.696, 3.319, 3.451], [8.282, 12.656, 5.635], [1.204, 12.843, 8.654], [9.66, 12.061, 12.152], [0.857, 3.955, 11.267], [9.974, 10.475, 3.81], [6.308, 9.627, 4.584], [3.905, 8.002, 2.077], [4.023, 12.814, 11.728], [0.468, 10.366, 3.658], [8.134, 3.73, 4.101], [4.926, 11.925, 7.084], [11.398, 2.429, 0.687], [12.141, 9.786, 11.363], [11.77, 5.466, 9.018], [10.617, 3.294, 6.534], [0.942, 6.841, 4.901], [11.959, 11.194, 1.161], [2.817, 9.29, 6.643], [3.472, 11.526, 3.25], [8.645, 1.862, 12.215], [3.676, 5.268, 6.776], [8.625, 5.139, 2.279], [0.847, 8.635, 0.23], [1.228, 6.671, 8.772], [12.511, 1.91, 9.535], [3.081, 4.56, 2.029], [6.496, 6.562, 13.593], [1.975, 1.104, 0.205], [7.4, 12.995, 9.744], [13.196, 13.356, 11.73], [5.151, 5.598, 10.127], [1.482, 13.031, 6.312], [13.394, 4.383, 2.992], [11.734, 7.398, 3.119], [9.142, 6.826, 6.71], [2.045, 5.6, 12.427], [5.795, 3.882, 4.245], [7.873, 7.183, 3.14], [12.588, 9.337, 6.56], [13.08, 0.255, 6.03], [0.633, 7.436, 11.977], [4.462, 8.86, 11.932], [1.848, 10.618, 13.198], [5.25, 13.094, 3.536], [9.104, 1.923, 0.764], [11.136, 12.315, 8.711], [5.079, 3.324, 2.086], [2.501, 3.183, 9.761], [9.514, 8.607, 0.056], [11.88, 2.569, 2.966], [6.331, 2.243, 12.199], [4.047, 13.727, 0.143]], "Si": [[4.98, 9.894, 2.738], [12.392, 3.557, 7.946], [9.861, 4.983, 7.885], [7.117, 6.103, 9.117], [6.168, 13.658, 7.928], [2.255, 7.063, 6.764], [0.857, 9.049, 5.49], [5.989, 7.224, 11.475], [6.193, 11.83, 5.193], [12.859, 0.023, 8.298], [10.813, 10.349, 13.143], [1.903, 4.61, 8.08], [5.272, 8.44, 0.29], [11.58, 11.951, 10.916]]}}, "structure_relaxed_by_dft": {"cubic_cell_side_angstrom": 13.74, "positions_angstrom": {"Ge": [[5.608, 1.075, 10.748], [9.786, 8.143, 2.578], [12.02, 9.239, 4.42], [0.046, 12.036, 13.716]], "S": [[8.091, 7.567, 10.262], [6.994, 10.184, 1.08], [0.372, 3.349, 6.95], [7.724, 0.867, 6.659], [7.998, 4.297, 8.682], [7.089, 7.023, 6.889], [4.988, 1.838, 8.685], [0.623, 13.739, 1.319]], "Se": [[1.352, 3.419, 3.544], [8.429, 12.54, 6.161], [1.079, 13.075, 8.603], [9.614, 11.612, 12.219], [1.033, 4.162, 11.733], [9.956, 10.216, 3.785], [6.191, 9.821, 4.693], [4.182, 8.486, 1.862], [4.027, 13.6, 12.022], [0.395, 10.167, 3.73], [8.053, 3.516, 4.047], [4.826, 12.482, 6.842], [11.074, 1.107, 0.652], [12.174, 9.447, 11.396], [11.553, 5.256, 9.044], [10.629, 3.33, 6.288], [1.051, 6.714, 4.887], [11.996, 11.089, 1.194], [2.757, 9.008, 6.845], [4.299, 12.212, 2.545], [8.665, 2.886, 11.967], [3.515, 4.878, 6.886], [8.256, 4.916, 2.189], [0.8, 8.556, 0.389], [1.083, 6.448, 8.808], [11.928, 1.719, 9.474], [3.189, 3.954, 2.075], [6.463, 6.571, 13.412], [1.127, 1.613, 13.613], [7.055, 13.139, 9.93], [13.179, 13.055, 11.628], [5.067, 6.122, 9.827], [1.25, 13.298, 6.205], [13.104, 4.078, 2.519], [11.692, 7.078, 3.47], [9.319, 7.024, 6.783], [2.539, 5.77, 12.563], [5.809, 3.648, 4.66], [7.747, 7.038, 3.082], [12.61, 9.16, 6.715], [12.641, 0.039, 6.011], [1.242, 7.656, 12.015], [5.181, 9.381, 11.831], [1.929, 10.586, 0.17], [6.295, 13.244, 3.313], [8.85, 1.606, 0.287], [11.081, 11.996, 8.787], [4.671, 2.407, 2.973], [2.26, 3.046, 10.088], [9.874, 8.129, 0.175], [11.599, 2.281, 2.658], [6.367, 2.956, 12.074], [3.46, 1.571, 13.593]], "Si": [[5.446, 10.237, 2.56], [12.216, 3.371, 7.933], [9.761, 4.939, 7.668], [7.12, 6.259, 8.872], [6.172, 0.224, 7.982], [2.206, 6.765, 6.834], [0.855, 8.895, 5.57], [6.222, 7.418, 11.304], [6.386, 12.023, 5.244], [12.631, 13.62, 8.289], [10.921, 10.011, 13.232], [1.736, 4.345, 8.268], [5.74, 8.673, 0.191], [11.525, 11.6, 10.967]]}}, "run_times": ["a learned potential's quench at 0.5 K/ps in LAMMPS, 4 melts to a run, 4 runs (400 atoms): 5,720 to 5,897 s each on 4 vCPUs (AMD EPYC).", "a learned potential's quench of 6 small cells in LAMMPS (79 atoms): 171 s on 4 vCPUs (AMD EPYC).", "r²SCAN-D3 relaxation, 6 runs (79 to 81 atoms): 205 to 773 s each on 16 vCPUs (Intel Xeon).", "r²SCAN-D3 single point, 6 runs (79 to 81 atoms): 13 to 30 s each on 16 vCPUs (Intel Xeon).", "HSE06 single point, 6 runs (79 to 81 atoms): 38 to 82 s each on 16 vCPUs (Intel Xeon)."]}